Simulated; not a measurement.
{"title": "Ordered monolayers of R–SiMe₂(NMe₂) (R = 12,12,12-trifluorododecyl) on α-quartz SiO₂(0001) with 9.7 geminal silanols per nm²", "method": "Plane-wave PAW DFT in VASP 6.6.1, at 0 K with no vibrations. rev-vdW-DF2 relaxed the structures, and r²SCAN+rVV10, optB88-vdW and BEEF-vdW are single points on those. The three vdW-DFs use VASP's recommended PAW datasets at 500 eV, and r²SCAN+rVV10 harder ones at 600 eV. The single points have real-space projectors, a dipole correction and on a metal a finer mesh of k-points than the relaxations. Smearing is Gaussian, of 0.15 eV on a metal and otherwise 0.03, and energies are extrapolated to none. At each density, rigid molecules with extended chains were packed from random starts, the learned potential PET-MAD-S with D3 relaxed and varied the best of those, and DFT relaxed the lowest few. The free molecule is the lowest of up to four conformers, with its chain extended.", "known_errors": "This kind of calculation missed our marks against measured monolayers, each of which was compared at its measured density, or else at the one with the lowest energy per molecule. For 33 layers the change of work function was off by 0.5 to 0.6 eV (69 to 87%, by the functional), mostly too negative, which is about as poor as guessing one value. Only 8 of those were measured from a clean face, and there rev-vdW-DF2 was off by 0.4 eV (56%). The tilts of 22 were off by 23° (109%), mostly too large. The thicknesses of 13 were off by 18%, and the densities of 18 by 19%, both mostly too small. The energies are unchecked. A second, harder search of 55 random layers found a packing over 0.1 eV lower for 3 of them, by up to 0.3 eV (16%). It moved their changes of work function, which depend strongly on the packing, by about 0.14 eV (12%) on average, and by up to 1.6 eV. Finer k-points moved 16 layers' energies by at most 0.02 eV (0.3% on average). The layer is a perfect crystal with at most three molecules in its cell, on a flat face. So small a cell can space the heads unevenly, which overstates a layer's crowding. A real layer has disordered chains, domains and pinholes, and may rebuild the face, as thiolates do on Cu, Ag and Au by binding adatoms. The search started from the stated form of the head, with acidic protons free to move, so another form may be lower. No barrier to forming the layer, or to its falling apart, was calculated. The energies leave out the entropy that a gas loses on binding, and any solvent, so they don't by themselves say which density forms. ", "face": {"name": "α-quartz SiO₂(0001) with 9.7 geminal silanols per nm²", "made": "The slab was cut from the bulk crystal, with five planes of Si. Its lowest layers are held at the bulk's places, and their cut bonds are capped with OH. Its top was annealed with the learned potential PET-MAD-S 1.6, and r²SCAN+rVV10 then chose among several forms. It keeps the lattice constants of r²SCAN+rVV10, and was relaxed again in each layer's own cell."}, "molecule": {"formula": "C₁₆H₃₄F₃NSi", "smiles": "CN(C)[Si](C)(C)CCCCCCCCCCCC(F)(F)F", "R": "12,12,12-trifluorododecyl"}, "equation": "O–H* + R–SiMe₂(NMe₂) → O–SiMe₂R* + HNMe₂", "notation": "* marks what is on the face, and a negative energy is downhill from the clean face and the gas. A tilt is from the face's normal, and the thickness runs from the clean face's highest atom to each molecule's highest, both other than H, and is averaged over the cell's molecules. The change of work function is that of the vacuum level over the face, against that under the slab. It leaves out band bending.", "layers": [{"molecules_per_nm²": 3.25, "area_per_molecule_Å²": 30.8, "molecules_in_the_cell": 2, "k_points": "2×2", "energy_of_the_equation_per_molecule_eV": {"rev-vdW-DF2": -0.96, "r²SCAN+rVV10": -1.1, "optB88-vdW": -1.52, "BEEF-vdW": -0.65}, "energy_per_area_in_rev-vdW-DF2_eV_per_nm²": -3.1, "change_of_work_function_eV": {"rev-vdW-DF2": 0.26, "r²SCAN+rVV10": 0.29, "optB88-vdW": 0.27, "BEEF-vdW": 0.29}, "tilt_of_each_tail_degrees": [49, 53], "thickness_Å": 13.1, "gauche_bonds_within_the_cell's_tails": 0, "each_molecule's_bonds_to_the_face_Å": ["Si–O 1.69", "Si–O 1.69"], "packings_relaxed_with_the_potential": 80, "DFT's_other_packings_above_it_eV_per_molecule": [0.07, 0.14]}, {"molecules_per_nm²": 2.44, "area_per_molecule_Å²": 41.0, "molecules_in_the_cell": 2, "k_points": "2×2", "energy_of_the_equation_per_molecule_eV": {"rev-vdW-DF2": -1.27, "r²SCAN+rVV10": -1.33, "optB88-vdW": -1.78, "BEEF-vdW": -1.27}, "energy_per_area_in_rev-vdW-DF2_eV_per_nm²": -3.1, "change_of_work_function_eV": {"rev-vdW-DF2": 0.02, "r²SCAN+rVV10": 0.03, "optB88-vdW": 0.02, "BEEF-vdW": 0.04}, "tilt_of_each_tail_degrees": [56, 61], "thickness_Å": 11.3, "gauche_bonds_within_the_cell's_tails": 0, "each_molecule's_bonds_to_the_face_Å": ["Si–O 1.70", "Si–O 1.69"], "packings_relaxed_with_the_potential": 80, "DFT's_other_packings_above_it_eV_per_molecule": [0.03, 0.15]}, {"molecules_per_nm²": 1.95, "area_per_molecule_Å²": 51.3, "molecules_in_the_cell": 2, "k_points": "2×2", "energy_of_the_equation_per_molecule_eV": {"rev-vdW-DF2": -1.28, "r²SCAN+rVV10": -1.35, "optB88-vdW": -1.81, "BEEF-vdW": -1.27}, "energy_per_area_in_rev-vdW-DF2_eV_per_nm²": -2.5, "change_of_work_function_eV": {"rev-vdW-DF2": -0.11, "r²SCAN+rVV10": -0.1, "optB88-vdW": -0.11, "BEEF-vdW": -0.1}, "tilt_of_each_tail_degrees": [67, 70], "thickness_Å": 9.6, "gauche_bonds_within_the_cell's_tails": 0, "each_molecule's_bonds_to_the_face_Å": ["Si–O 1.71", "Si–O 1.70"], "packings_relaxed_with_the_potential": 80, "DFT's_other_packings_above_it_eV_per_molecule": [0.01, 0.02]}], "between_the_densities": {"molecules_per_nm²_with_the_lowest_energy_per_molecule": {"rev-vdW-DF2": 1.95, "r²SCAN+rVV10": 1.95, "optB88-vdW": 1.95, "BEEF-vdW": 1.95}, "one_density_is_within_0.05_eV_of_the_lowest_in_every_method": true, "energy_of_each_added_molecule_eV": {"from 1.95 to 2.44 per nm²": {"rev-vdW-DF2": -1.2, "r²SCAN+rVV10": -1.2, "optB88-vdW": -1.7, "BEEF-vdW": -1.2}, "from 2.44 to 3.25 per nm²": {"rev-vdW-DF2": -0.1, "r²SCAN+rVV10": -0.4, "optB88-vdW": -0.7, "BEEF-vdW": 1.2}}, "note": "An added molecule's energy is a small difference between two layers, which magnifies their errors several times."}, "structure_of_one_layer": {"molecules_per_nm²": 2.44, "cell_Å": [[1.84, -9.56, 0.0], [8.279, 1.593, 0.0], [0.0, 0.0, 48.0]], "atoms_Å": ["Si 5.03 -3.81 2.10 held", "O 6.00 -2.67 2.70 held", "O 4.65 -4.84 3.29 held", "Si 3.38 -5.63 3.89 held", "O 7.55 -3.87 4.50", "O 2.70 -4.79 5.12", "Si 7.25 -4.90 5.73", "O 5.79 -4.65 6.41", "O 8.37 -4.69 6.89", "Si 5.10 -3.68 7.54", "O 6.16 -2.60 8.10", "O 9.26 -6.36 8.81", "Si 3.42 -5.53 9.30", "O 5.82 -4.74 1.00 held", "H 5.52 -5.67 1.01 held", "O 3.86 -2.91 1.44 held", "H 2.95 -3.18 1.19 held", "O 7.08 -6.23 10.33", "H 6.09 -6.37 10.27", "O 8.02 -3.80 9.78", "H 7.58 -4.66 10.05", "Si 5.95 -8.59 2.10 held", "O 6.92 -7.45 2.70 held", "O 3.73 -0.06 3.29 held", "Si 2.46 -0.85 3.89 held", "O 6.64 0.91 4.50", "O 1.77 -0.05 5.11", "Si 6.33 -0.12 5.72", "O 4.83 0.08 6.32", "O 7.42 0.12 6.91", "Si 5.97 -8.62 7.51", "O 7.01 -7.47 8.00", "O 8.38 -1.45 8.86", "Si 2.47 -0.74 9.45", "O 4.90 0.03 1.00 held", "H 4.60 -0.89 1.01 held", "O 4.78 -7.69 1.44 held", "H 3.87 -7.96 1.19 held", "O 6.41 -1.84 10.66", "O 6.69 1.02 10.03", "H 6.19 0.20 10.20", "Si 0.43 -2.22 2.10 held", "O 1.40 -1.08 2.70 held", "O 8.33 -1.65 3.29 held", "Si 7.06 -2.45 3.89 held", "O 2.96 -2.29 4.46", "O 6.39 -1.63 5.12", "Si 2.67 -3.28 5.72", "O 1.23 -2.98 6.43", "O 3.81 -2.99 6.85", "Si 0.48 -2.10 7.58", "O 1.43 -0.93 8.20", "O 4.60 -4.52 8.84", "Si 7.20 -2.45 9.36", "O 1.22 -3.15 1.00 held", "H 0.92 -4.08 1.01 held", "O 7.54 0.27 1.44 held", "H 6.63 0.01 1.19 held", "O 2.41 -4.76 10.36", "H 1.45 -5.00 10.23", "O 2.96 -2.07 10.20", "H 2.60 -2.99 10.19", "Si 1.35 -7.00 2.10 held", "O 2.32 -5.86 2.70 held", "O 9.25 -6.43 3.29 held", "Si 7.98 -7.23 3.89 held", "O 3.86 -7.06 4.51", "O 7.27 -6.40 5.11", "Si 3.54 -8.11 5.72", "O 2.05 -7.93 6.33", "O 4.63 -7.91 6.91", "Si 1.39 -7.03 7.53", "O 2.50 -5.96 8.02", "O 3.78 0.02 8.81", "Si 7.95 -7.21 9.30", "O 2.14 -7.93 1.00 held", "H 1.84 -8.86 1.01 held", "O 8.46 -4.51 1.44 held", "H 7.55 -4.77 1.19 held", "O 1.85 0.31 10.56", "O 4.30 -6.74 9.97", "H 3.96 -7.66 10.10", "Si 1.57 0.58 12.21", "C -0.07 1.47 12.29", "C 2.97 1.68 12.85", "C 1.53 -1.01 13.20", "C 0.89 -0.80 14.59", "C 0.72 -2.10 15.38", "C -0.34 -2.02 16.48", "C -0.78 -3.40 16.99", "C -2.07 -3.36 17.81", "C -2.60 -4.73 18.22", "C -3.93 -4.63 18.97", "C -4.45 -5.94 19.55", "C -5.81 -5.75 20.23", "C -6.35 -7.05 20.83", "C -7.69 -6.87 21.51", "F -8.20 -8.06 21.95", "F -7.63 -6.04 22.59", "F -8.63 -6.34 20.65", "H -0.28 1.85 13.30", "H -0.07 2.34 11.61", "H -0.89 0.80 11.99", "H 3.94 1.37 12.44", "H 3.03 1.63 13.95", "H 2.82 2.73 12.56", "H 2.55 -1.43 13.29", "H 0.94 -1.77 12.63", "H -0.10 -0.34 14.46", "H 1.49 -0.07 15.18", "H 1.69 -2.43 15.80", "H 0.42 -2.89 14.67", "H -1.23 -1.50 16.07", "H 0.01 -1.40 17.33", "H 0.03 -3.86 17.59", "H -0.94 -4.07 16.12", "H -1.91 -2.74 18.72", "H -2.85 -2.84 17.21", "H -2.73 -5.36 17.32", "H -1.86 -5.24 18.86", "H -4.70 -4.21 18.28", "H -3.83 -3.90 19.79", "H -4.54 -6.70 18.75", "H -3.72 -6.33 20.28", "H -5.72 -4.99 21.02", "H -6.53 -5.36 19.50", "H -5.67 -7.46 21.59", "H -6.48 -7.82 20.06", "Si 6.32 -2.28 12.29", "C 6.03 -0.68 13.20", "C 7.89 -3.14 12.83", "C 4.88 -3.44 12.58", "C 4.70 -3.86 14.06", "C 3.41 -4.65 14.28", "C 3.19 -5.18 15.70", "C 1.98 -6.11 15.72", "C 1.49 -6.63 17.07", "C 0.24 -7.49 16.89", "C -0.34 -8.11 18.16", "C -1.58 -8.95 17.85", "C -2.26 -9.54 19.09", "C -3.42 -10.46 18.69", "C -4.25 -10.93 19.85", "F -5.23 -11.82 19.45", "F -3.52 -11.56 20.81", "F -4.91 -9.90 20.47", "H 6.05 -0.83 14.29", "H 6.78 0.09 12.95", "H 5.04 -0.27 12.94", "H 7.87 -3.23 13.93", "H 8.81 -2.62 12.55", "H 7.94 -4.17 12.43", "H 5.00 -4.35 11.96", "H 3.96 -2.96 12.22", "H 4.70 -2.96 14.72", "H 5.57 -4.47 14.38", "H 3.39 -5.49 13.57", "H 2.55 -4.01 13.99", "H 3.04 -4.34 16.40", "H 4.09 -5.72 16.04", "H 2.21 -6.99 15.09", "H 1.13 -5.60 15.22", "H 2.28 -7.21 17.58", "H 1.26 -5.77 17.74", "H -0.54 -6.88 16.40", "H 0.48 -8.31 16.18", "H -0.61 -7.31 18.88", "H 0.42 -8.73 18.67", "H -2.31 -8.33 17.30", "H -1.29 -9.77 17.16", "H -1.53 -10.11 19.68", "H -2.63 -8.73 19.73", "H -3.05 -11.36 18.16", "H -4.11 -9.94 18.00"]}, "run_times": ["rev-vdW-DF2 relaxation of a molecule in VASP, with the learned potential PET-MAD-S choosing the steps, 4 runs (55 atoms): 646 to 1,051 s each on 32 vCPUs (AMD EPYC).", "single points of a molecule in VASP, in rev-vdW-DF2, optB88-vdW, BEEF-vdW (55 atoms): 4,240 s on 32 vCPUs (Intel Xeon).", "single points of a molecule in VASP, in r²SCAN+rVV10 (55 atoms): 776 s on 32 vCPUs (AMD EPYC).", "single points of a molecule in VASP, in rev-vdW-DF2, optB88-vdW (55 atoms): 2,197 s on 32 vCPUs (AMD EPYC).", "rev-vdW-DF2 relaxation of a molecule in VASP, with the learned potential PET-MAD-S choosing the steps (10 atoms): 458 s on 8 vCPUs (AMD EPYC).", "single points of a molecule in VASP, in rev-vdW-DF2, optB88-vdW, BEEF-vdW (10 atoms): 708 s on 8 vCPUs (AMD EPYC).", "single points of a molecule in VASP, in r²SCAN+rVV10 (10 atoms): 599 s on 8 vCPUs (AMD EPYC).", "search over packings with the learned potential PET-MAD-S and D3, 3 runs (153 to 195 atoms): 1,389 to 1,631 s each on 32 vCPUs (AMD EPYC, Intel Xeon).", "rev-vdW-DF2 relaxation in VASP, with the learned potential PET-MAD-S choosing the steps, 16 runs (63 to 195 atoms): 727 to 2,913 s each on 32 vCPUs (AMD EPYC, Intel Xeon).", "single points in VASP, in rev-vdW-DF2, optB88-vdW, BEEF-vdW, 6 runs (63 to 195 atoms): 697 to 1,499 s each on 32 vCPUs (AMD EPYC, Intel Xeon).", "single points in VASP, in r²SCAN+rVV10, 6 runs (63 to 195 atoms): 601 to 2,339 s each on 32 vCPUs (AMD EPYC).", "single points in VASP, in rev-vdW-DF2, with spin, 3 runs (153 to 195 atoms): 777 to 1,094 s each on 32 vCPUs (AMD EPYC)."]}